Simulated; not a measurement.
{"material": "Pm-3m SrTiO₃(100) on P-3m1 Pr₂O₂S(01-11)", "family": "junctions of semiconductors and insulators", "design": {"substrate": "Pr2O2S", "film": "SrTiO3", "fit": 1}, "method": "One abrupt interface between two stoichiometric slabs in vacuum, at 0 K, with the film strained to the substrate. Indices are on the axes of each space group's standard setting. Each crystal was relaxed beforehand in r²SCAN+rVV10 in VASP. The learned potential PET-MAD ranked its faces and endings, and with D3 chose the arrangement, and but for magnetic metals and some other magnets set the film's thinning and inner displacements and each slab's far face, which DFT holds as they are. r²SCAN+rVV10 in our DFT code (PAW, 480 eV, dipole correction) relaxed up to 6 Å on each side of the interface, and the same atoms of each slab alone, for up to three pairs of endings. The values are those of the pair with the highest work of separation less the cost of its two cuts, which is the potential's less what the bare slabs gain in DFT. Band edges are those of the unstrained bulk crystals in HSE06, plus any spin–orbit shift from r²SCAN in VASP, lined up by the atoms' potentials in each slab's middle, and followed to the interface along any field there.", "check_against_measurements": {"summary": "The valence offsets were compared with published measurements on 103 pairs, whatever face was measured, and the conduction offsets on 40, many of them derived from measured gaps. They were 0.91 and 0.93 eV off (root mean square). Half of the valence offsets were within 0.38 eV, but 19 missed by over 1 eV, and the worst by 3.9 eV. Sorted afterwards, those with a face that is said to be made neutral by a partly filled plane, or with a warning of a field, did no better than predicting no change, and those with a gap of over 6 eV were about 1.2 eV off. The work and the dipole are unchecked. About a fifth of the library was added after this comparison: most of its magnets, ordered alloys and semimetals, every crystal of over 24 atoms, and those with Pr, Nd or a noble gas.", "properties": {"valence offset": {"bar": "missed, with a mean error in a change of 0.92 eV, against a bar of 0.35 and 1.76 for predicting no change", "least_change_taken_as_resolved": "0.95 eV"}, "conduction offset": {"bar": "missed, with a mean error in a change of 0.70 eV, against a bar of 0.35 and 1.42 for predicting no change", "least_change_taken_as_resolved": "0.95 eV"}}}, "warnings": ["The 4f electrons of Pr are held in the core, as for a trivalent atom, by pslibrary's PAW files with an added f projector that was set by agreement with VASP.", "In real Pr₂O₂S, 4f levels can lie inside this gap, which may then be narrower by over 1 eV, with a higher valence edge, and neither code has them.", "Nothing tests how far the two crystals would react in time, or whether this interface could be grown. Other faces, endings or oxygen contents can give very different values."], "substrate": {"formula": "Pr2O2S", "space_group": "P-3m1", "lattice_lengths_A": [3.997, 3.997, 6.865], "face": "(01-11)", "cells_in_the_ending": 1, "outer_planes_before_relaxing": "O, PrS at 0.8 Å, Pr at 1.1 Å, O at 1.8 Å", "on_the_relaxed_bare_face": "each element's outermost atom lies at a depth of 0.0 Å for O, 0.6 Å for Pr and 0.6 Å for S", "hse06_gap_eV": 3.88, "r2scan_rvv10_gap_without_spin_orbit_coupling_eV": 3.16, "spin_orbit_coupling_included": true, "bare_ionisation_energy_eV": 5.8, "bare_electron_affinity_eV": 1.92}, "film": {"formula": "SrTiO3", "space_group": "Pm-3m", "lattice_lengths_A": [3.902, 3.902, 3.902], "face": "(100)", "cells_in_the_ending": 1, "outer_planes_before_relaxing": "TiO₂, SrO at 2.0 Å", "on_the_relaxed_bare_face": "each element's outermost atom lies at a depth of 0.0 Å for O, 0.1 Å for Ti and 1.9 Å for Sr", "note": "The lattice lengths are the unstrained crystal's, and the bare levels the strained film's.", "hse06_gap_eV": 3.34, "r2scan_rvv10_gap_without_spin_orbit_coupling_eV": 2.27, "spin_orbit_coupling_included": true, "bare_ionisation_energy_eV": 7.17, "bare_electron_affinity_eV": 3.84}, "fit": "4 cells of SrTiO₃(100) on 2 of Pr₂O₂S(01-11), with [010] along [2-1-10], in 61.5 Å² and 160 atoms; the film is strained by +2.4% and −1.5% in the plane and −0.1% along its normal", "values": {"valence_offset_eV": -0.73, "conduction_offset_eV": -1.27, "work_of_separation_J_per_m2": 1.55, "shortest_distance_across_A": 1.95, "interface_dipole_eV": 0.64, "alignment": "staggered (type II), with the lower conduction edge in SrTiO₃ and the higher valence edge in Pr₂O₂S"}, "standard_errors": {}, "definitions": {"valence_offset_eV": "The film's valence edge less the substrate's.", "conduction_offset_eV": "The film's conduction edge less the substrate's.", "work_of_separation_J_per_m2": "The energy to part the interface into two relaxed slabs, with the film still strained.", "shortest_distance_across_A": "The shortest distance between an atom of the substrate and one of the film.", "interface_dipole_eV": "How far joining raises the film's levels against the substrate's, from where a common vacuum level puts them."}, "search": ["the learned potential PET-MAD, with D3's dispersion, relaxed 32 placings of 2 pairs of endings, and has a work of separation of 1.57 J/m² for this one", "Pr₂O₂S ends, before relaxing and in one cell of its face, in O, PrS at 0.8 Å, Pr at 1.1 Å, O at 1.8 Å", "SrTiO₃ ends, before relaxing and in one cell of its face, in TiO₂, SrO at 2.0 Å", "the potential has no spin, and was given La in place of Pr"], "other_endings": ["in the same DFT with SrTiO₃ ending in SrO, TiO₂ at 2.0 Å, which ranks 0.43 J/m² behind: valence offset −0.36 eV, conduction offset −0.90 eV, dipole −1.58 eV and work of separation 1.09 J/m², with a bare ionisation energy of 4.58 eV for SrTiO₃ and Sr–O nearest across (its joined cell's furthest atom, of Sr, moved 0.34 Å)"], "bonding": "shortest distance across 1.95 Å (Ti–O, the film's atom first); contacts within 1.17 times their covalent radii and 0.7 Å of both atoms' shortest: Ti–O 3.3 per nm² at 1.95 Å, O–Pr 9.8 per nm² at 2.54–2.92 Å, Ti–S 3.3 per nm² at 2.72–2.73 Å", "structure": {"cell_A": [[3.997, 0.0, 0.0], [0.0, 15.376, 0.0], [0.0, 0.0, 50.4]], "symbols": "O Pr S Pr O O Pr S Pr O O Pr S Pr O O Pr S Pr O O Pr S Pr O O Pr S Pr O O Pr S Pr O O Pr S Pr O O Pr S Pr O O Pr S Pr O O Pr S Pr O O Pr S Pr O Sr O Ti O O Sr O Ti O O Sr O Ti O O Sr O Ti O O Sr O Ti O O Sr O Ti O O Sr O Ti O O Sr O Ti O O Sr O Ti O O Sr O Ti O O Sr O Ti O O Sr O Ti O O Sr O Ti O O Sr O Ti O O Sr O Ti O O Sr O Ti O O Sr O Ti O O Sr O Ti O O Sr O Ti O O Sr O Ti O O", "substrate_atoms": 60, "positions_from_the_learned_potential_A": [[3.99, 3.48, 7.01], [1.99, 2.39, 7.57], [3.99, 0.07, 7.62], [3.99, 5.55, 7.99], [2.0, 4.51, 8.76], [2.0, 1.89, 9.93], [3.99, 0.79, 10.67], [3.99, 6.25, 10.87], [2.0, 4.01, 11.07], [0.0, 2.92, 11.81], [4.0, 0.3, 13.07], [0.0, 6.91, 13.82], [2.0, 4.68, 13.99], [4.0, 2.44, 14.15], [2.0, 1.36, 14.9], [4.0, 6.43, 16.16], [2.0, 5.35, 16.91], [0.0, 3.12, 17.08], [2.0, 0.88, 17.24], [2.0, 7.49, 17.99], [1.94, 4.91, 19.28], [3.94, 3.82, 20.07], [2.0, 1.57, 20.21], [1.91, 7.03, 20.37], [3.88, 5.95, 21.16], [3.82, 3.33, 22.37], [1.94, 2.26, 23.16], [0.26, 0.02, 23.28], [3.66, 5.53, 23.57], [1.62, 4.41, 23.99], [2.0, 11.17, 7.01], [3.99, 10.08, 7.57], [2.0, 7.76, 7.62], [2.0, 13.24, 7.99], [4.0, 12.2, 8.76], [4.0, 9.57, 9.93], [2.0, 8.48, 10.67], [2.0, 13.93, 10.87], [4.0, 11.7, 11.07], [2.0, 10.61, 11.81], [2.0, 7.99, 13.07], [2.0, 14.6, 13.82], [4.0, 12.36, 13.99], [2.0, 10.13, 14.15], [0.0, 9.05, 14.9], [2.0, 14.12, 16.16], [0.0, 13.04, 16.91], [2.0, 10.8, 17.08], [4.0, 8.57, 17.24], [0.0, 15.18, 17.99], [0.07, 12.6, 19.28], [2.06, 11.51, 20.07], [4.0, 9.26, 20.21], [0.09, 14.72, 20.37], [2.12, 13.64, 21.16], [2.18, 11.02, 22.37], [0.05, 9.94, 23.16], [1.75, 7.71, 23.28], [2.34, 13.22, 23.56], [0.39, 12.1, 23.99], [3.01, 9.91, 43.17], [0.99, 7.98, 43.39], [1.01, 7.99, 41.5], [2.99, 7.98, 41.45], [0.99, 9.91, 41.44], [3.0, 9.91, 39.45], [0.99, 7.98, 39.49], [1.0, 7.98, 37.56], [2.99, 7.98, 37.56], [1.0, 9.91, 37.56], [2.99, 9.91, 35.61], [1.0, 7.98, 35.61], [1.0, 7.98, 33.66], [2.99, 7.98, 33.66], [1.0, 9.91, 33.66], [2.99, 9.91, 31.71], [1.0, 7.98, 31.71], [0.95, 7.99, 29.79], [3.06, 7.98, 29.77], [1.04, 9.91, 29.81], [2.94, 9.9, 27.85], [1.04, 8.11, 27.81], [1.24, 7.95, 25.95], [3.03, 8.0, 26.02], [0.88, 9.9, 25.58], [3.01, 6.07, 43.17], [0.99, 4.14, 43.39], [1.01, 4.14, 41.5], [2.99, 4.14, 41.45], [0.99, 6.06, 41.44], [3.0, 6.06, 39.45], [0.99, 4.14, 39.49], [1.0, 4.14, 37.56], [2.99, 4.14, 37.56], [1.0, 6.06, 37.56], [2.99, 6.06, 35.61], [1.0, 4.14, 35.61], [1.0, 4.14, 33.66], [2.99, 4.14, 33.66], [1.0, 6.06, 33.66], [2.99, 6.06, 31.71], [1.0, 4.14, 31.71], [0.97, 4.13, 29.78], [3.09, 4.14, 29.77], [1.07, 6.07, 29.7], [3.14, 6.04, 27.8], [1.15, 4.04, 27.83], [1.35, 4.08, 25.92], [3.18, 4.14, 26.01], [1.0, 6.08, 25.94], [3.01, 2.22, 43.17], [0.99, 0.29, 43.39], [1.01, 0.3, 41.5], [2.99, 0.3, 41.45], [0.99, 2.22, 41.44], [3.0, 2.22, 39.45], [0.99, 0.3, 39.49], [1.0, 0.3, 37.56], [2.99, 0.3, 37.56], [1.0, 2.22, 37.56], [2.99, 2.22, 35.61], [1.0, 0.3, 35.61], [1.0, 0.3, 33.66], [2.99, 0.3, 33.66], [1.0, 2.22, 33.66], [2.99, 2.22, 31.71], [1.0, 0.3, 31.71], [0.91, 0.3, 29.79], [3.03, 0.29, 29.77], [1.06, 2.22, 29.81], [3.0, 2.2, 27.85], [0.98, 0.42, 27.81], [0.76, 0.26, 25.94], [2.97, 0.31, 26.03], [1.12, 2.21, 25.58], [3.01, 13.75, 43.17], [0.99, 11.83, 43.39], [1.01, 11.83, 41.5], [2.99, 11.83, 41.45], [0.99, 13.75, 41.44], [3.0, 13.75, 39.45], [0.99, 11.83, 39.49], [1.0, 11.83, 37.56], [2.99, 11.83, 37.56], [1.0, 13.75, 37.56], [2.99, 13.75, 35.61], [1.0, 11.83, 35.61], [1.0, 11.83, 33.66], [2.99, 11.83, 33.66], [1.0, 13.75, 33.66], [2.99, 13.75, 31.71], [1.0, 11.83, 31.71], [0.89, 11.82, 29.79], [3.0, 11.83, 29.79], [1.03, 13.75, 29.71], [2.81, 13.73, 27.79], [0.87, 11.72, 27.82], [0.65, 11.77, 25.92], [2.82, 11.83, 26.01], [1.0, 13.77, 25.94]], "relaxed_positions_A": [[3.99, 3.48, 7.01], [1.99, 2.39, 7.57], [3.99, 0.07, 7.62], [3.99, 5.55, 7.99], [2.0, 4.51, 8.76], [2.0, 1.89, 9.93], [3.99, 0.79, 10.67], [3.99, 6.25, 10.87], [2.0, 4.01, 11.07], [0.0, 2.92, 11.81], [4.0, 0.3, 13.07], [0.0, 6.91, 13.82], [2.0, 4.68, 13.99], [4.0, 2.44, 14.15], [2.0, 1.36, 14.9], [4.0, 6.43, 16.16], [2.0, 5.35, 16.91], [0.0, 3.12, 17.08], [2.0, 0.88, 17.24], [2.0, 7.49, 17.99], [1.93, 4.88, 19.27], [3.93, 3.8, 20.03], [1.99, 1.56, 20.18], [1.92, 7.01, 20.34], [3.89, 5.94, 21.12], [3.84, 3.31, 22.34], [1.9, 2.25, 23.1], [0.22, 0.01, 23.25], [3.68, 5.5, 23.47], [1.64, 4.4, 23.96], [2.0, 11.17, 7.01], [3.99, 10.08, 7.57], [2.0, 7.76, 7.62], [2.0, 13.24, 7.99], [4.0, 12.2, 8.76], [4.0, 9.57, 9.93], [2.0, 8.48, 10.67], [2.0, 13.93, 10.87], [4.0, 11.7, 11.07], [2.0, 10.61, 11.81], [2.0, 7.99, 13.07], [2.0, 14.6, 13.82], [4.0, 12.36, 13.99], [2.0, 10.13, 14.15], [0.0, 9.05, 14.9], [2.0, 14.12, 16.16], [0.0, 13.04, 16.91], [2.0, 10.8, 17.08], [4.0, 8.57, 17.24], [0.0, 15.18, 17.99], [0.07, 12.57, 19.26], [2.06, 11.49, 20.02], [4.0, 9.25, 20.18], [0.08, 14.7, 20.34], [2.1, 13.63, 21.12], [2.16, 11.0, 22.33], [0.09, 9.93, 23.1], [1.78, 7.69, 23.25], [2.32, 13.19, 23.47], [0.36, 12.09, 23.96], [3.01, 9.9, 43.16], [0.99, 7.97, 43.37], [1.02, 7.97, 41.48], [2.99, 7.97, 41.44], [0.99, 9.89, 41.43], [3.0, 9.89, 39.43], [0.99, 7.97, 39.47], [1.0, 7.97, 37.54], [3.0, 7.97, 37.54], [1.0, 9.89, 37.54], [3.0, 9.89, 35.59], [1.0, 7.97, 35.59], [1.0, 7.97, 33.64], [3.0, 7.97, 33.64], [1.0, 9.89, 33.64], [3.0, 9.89, 31.69], [1.0, 7.97, 31.69], [0.94, 7.97, 29.75], [3.06, 7.97, 29.75], [1.05, 9.89, 29.79], [2.94, 9.88, 27.82], [1.03, 8.1, 27.79], [1.23, 7.93, 25.91], [3.01, 7.98, 26.02], [0.85, 9.88, 25.52], [3.01, 6.05, 43.16], [0.99, 4.13, 43.37], [1.02, 4.13, 41.48], [2.99, 4.13, 41.44], [0.99, 6.05, 41.43], [3.0, 6.05, 39.43], [0.99, 4.13, 39.47], [1.0, 4.13, 37.54], [3.0, 4.13, 37.54], [1.0, 6.05, 37.54], [3.0, 6.05, 35.59], [1.0, 4.13, 35.59], [1.0, 4.13, 33.64], [3.0, 4.13, 33.64], [1.0, 6.05, 33.64], [3.0, 6.05, 31.69], [1.0, 4.13, 31.69], [0.97, 4.11, 29.74], [3.09, 4.13, 29.75], [1.08, 6.05, 29.68], [3.13, 6.02, 27.77], [1.16, 4.03, 27.8], [1.35, 4.07, 25.86], [3.19, 4.12, 25.99], [0.99, 6.07, 25.9], [3.01, 2.21, 43.16], [0.99, 0.28, 43.37], [1.02, 0.29, 41.48], [2.99, 0.28, 41.44], [0.99, 2.2, 41.43], [3.0, 2.21, 39.43], [0.99, 0.28, 39.47], [1.0, 0.28, 37.54], [3.0, 0.28, 37.54], [1.0, 2.21, 37.54], [3.0, 2.21, 35.59], [1.0, 0.28, 35.59], [1.0, 0.28, 33.64], [3.0, 0.28, 33.64], [1.0, 2.21, 33.64], [3.0, 2.21, 31.69], [1.0, 0.28, 31.69], [0.91, 0.28, 29.75], [3.04, 0.28, 29.75], [1.07, 2.2, 29.79], [3.01, 2.18, 27.82], [0.99, 0.41, 27.79], [0.77, 0.24, 25.91], [2.99, 0.28, 26.03], [1.15, 2.19, 25.52], [3.01, 13.74, 43.16], [0.99, 11.81, 43.37], [1.02, 11.82, 41.48], [2.99, 11.82, 41.44], [0.99, 13.74, 41.43], [3.0, 13.74, 39.43], [0.99, 11.81, 39.47], [1.0, 11.82, 37.54], [3.0, 11.82, 37.54], [1.0, 13.74, 37.54], [3.0, 13.74, 35.59], [1.0, 11.82, 35.59], [1.0, 11.82, 33.64], [3.0, 11.82, 33.64], [1.0, 13.74, 33.64], [3.0, 13.74, 31.69], [1.0, 11.82, 31.69], [0.88, 11.8, 29.74], [3.0, 11.82, 29.77], [1.03, 13.74, 29.69], [2.82, 13.71, 27.77], [0.87, 11.71, 27.8], [0.64, 11.75, 25.86], [2.81, 11.81, 25.99], [1.01, 13.75, 25.89]], "largest_force_eV_per_A": 0.057}, "run_times": ["structure search with the learned potential PET-MAD and D3 (160 atoms): 313 s on 16 vCPUs (Intel Xeon).", "r²SCAN+rVV10 potentials and edges of a bulk crystal in our DFT code, 2 runs (5 atoms): 4 to 5 s each on 16 vCPUs (AMD EPYC).", "HSE06 band edges of a bulk crystal in our DFT code (5 atoms): 16 s on 16 vCPUs (AMD EPYC).", "HSE06 band edges of a bulk crystal in our DFT code (5 atoms): 5 s on 16 vCPUs (Intel Xeon).", "r²SCAN+rVV10 relaxation of a slab in our DFT code, 5 runs (60 to 160 atoms): 62 to 1,102 s each on 16 vCPUs (Intel Xeon).", "r²SCAN+rVV10 single point of a slab in our DFT code, 5 runs (60 to 160 atoms): 36 to 261 s each on 16 vCPUs (Intel Xeon)."]}